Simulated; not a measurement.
{"formula": "Mn2Ga9", "space_group": "P2_1/c", "property": "Bader charges", "method": {"name": "r²SCAN, with Bader's analysis of the density", "program": "our DFT code", "known_error": "In our tests on over 100 crystals, our DFT code's and VASP's mean charges of an element differed by 0.01 e in the median, and by about 0.3 e at most, in perchlorates, where our DFT code's match a calculation with all the electrons."}, "notes": ["Sites are numbered by element in the order of the structure's list, and are given only where an element's atoms differ by 0.05 e or more.", "A Bader charge is not an oxidation state: in a salt it's usually smaller, and in an alloy it also counts how the atoms share the space.", "Our own script averages the atoms' charges, and gives any maximum of the density on a bond between two like atoms of a non-metal or metalloid to those atoms.", "Electrons between the atoms, as in an electride, count as an atom's unless the density has a maximum there.", "The remaining notes are on the crystal's structure and ground state.", "r²SCAN can give a metal moments that are too large, or that the real one lacks, and can choose the wrong order."], "caution": "The crystal's structure or ground state is in some doubt; see the notes after the results.", "values": {"mean_charges_e": {"Mn": 0.28, "Ga": -0.06}, "charges_of_unlike_sites_e": {"Ga1": -0.04, "Ga2": -0.07, "Ga3": -0.05, "Ga4": -0.09, "Ga5": -0.04}, "mean_basin_volumes_Å3": {"Mn": 13.0, "Ga": 17.8}}, "structure": {"cell": {"a": 6.356, "b": 6.189, "c": 9.591, "beta": 99.2}, "sites": [["Mn", "4e", 0.2489, 0.1384, 0.8451], ["Ga", "2a", 0, 0, 0], ["Ga", "4e", 0.1149, 0.9593, 0.2918], ["Ga", "4e", 0.201, 0.1117, 0.5583], ["Ga", "4e", 0.3875, 0.701, 0.486], ["Ga", "4e", 0.508, 0.1072, 0.2655]], "relaxed_in": "r²SCAN", "starting_structure": "a guess, made by putting other elements into a known structure and scaling its cell"}, "ground_state": {"method": "r²SCAN", "program": "our DFT code", "energy_above_hull_meV_per_atom": 103, "magnetic_order": "antiferromagnetic"}, "notes_on_the_results": {"notes": ["The remaining notes are on the crystal's structure and ground state.", "The crystal's relaxation moved far from the starting structure."]}, "run_times": {"this_property": ["Our DFT code, r²SCAN single point with Bader charges (44 atoms, 120 k-points, spin-polarised): 3.4 min on 16 vCPUs (AMD EPYC)."]}}